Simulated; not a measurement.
{"property": "how strain changes a point defect's energies", "host": "zinc-blende ZnSe", "formula": "ZnSe", "defect": "Ag on a site of Zn", "symbol": "Ag_Zn", "method": "Plane-wave PAW DFT, in a supercell of 256 sites with one k-point away from Γ, Gaussian smearing of 0.01 eV and no symmetry, at 0 K and without vibrations, dispersion or spin–orbit coupling. Each charge starts from its own lowest site, structure and spin, which a search of many sites, rebonded shapes and random moves had found in r²SCAN and HSE06, without strain. HSE06 relaxed the atoms to 0.005 eV/Å without strain, and to 0.01 at each strain of the series. DD-r²SCAN and r²SCAN each moved the atoms again, without strain. Each method has its own lattice and elastic constants, and its cutoff's middle is 390 eV in HSE06, 450 eV in DD-r²SCAN and 450 eV in r²SCAN. DD-r²SCAN is a dielectric-dependent global hybrid on r²SCAN, whose 15.6% of exact exchange is the inverse of r²SCAN's optical permittivity. G₀W₀ gives only the slope of the host's gap, on r²SCAN's orbitals and lattice and among 6×6×6 k-points. Each relaxed cell was searched for lower electronic states, with an open shell's net spin held. A strained one starts from the unstrained structure and magnetic order, so another form may come lower under strain. Dipoles come from the stress less the perfect supercell's, averaged over the defect's own symmetry. Charged formation energies have Kumagai and Oba's correction, with r²SCAN's static permittivity and its slope in the strain. Their dipoles take the band edge's own slope, in place of the program's estimated offset.", "known_error": "Against measurements, and as a share of their mean size, HSE06 missed the volumes of 12 dopants in Si, Ge, GaAs and diamond by 20% on average, the pressure shifts of 16 levels in Si, Ge, GaAs and InP by 19%, and the traceless dipoles of 6 defects in Si and diamond by 26%, with every clear sign right. Most of those levels' shifts are largely the band's own. No other host was checked, and so no oxide or nitride.", "definitions": "Strain and stress are positive in tension. The conventional cell's a lies along x and its b in the plane of x and y, and tensors are listed as xx, yy, zz, yz, xz and xy. The elastic dipole is minus the formation energy's slope in the strain, with the atoms' chemical potentials fixed. The relaxation volume is that energy's slope in the pressure, where 1 Å³ is 6.24 meV/GPa. It's the crystal's change of volume at a fixed number of sites. An atom's listed neighbours are only its nearest, and may leave out bonds that are over about a tenth longer. A charged defect's values depend on where its electrons go, and have the Fermi level tied to the valence band's top unless they name the conduction band. Where a strain splits either edge, dipoles and slopes take its mean, while the series takes the highest valence state and the lowest conduction one. Under biaxial strain the crystal is a film on the named plane with a free face, and under uniaxial stress a bar along the named direction with free sides, both by linear elasticity. Slopes are for the printed orientation under each equivalent plane or direction. The series takes at each sign the one that lowers the energy most, as if the defect could turn. Each charge is oriented and turned by itself, so the difference of two charges' printed slopes needn't be a level's.", "notes": [], "host_crystal": {"space_group": "F-43m", "a_b_c_Å": {"HSE06": [5.701, 5.701, 5.701], "DD-r²SCAN": [5.664, 5.664, 5.664], "r²SCAN": [5.667, 5.667, 5.667]}, "volume_per_atom_Å3": {"HSE06": 23.16, "DD-r²SCAN": 22.71, "r²SCAN": 22.74}, "bulk_modulus_GPa": {"HSE06": 62, "DD-r²SCAN": 67, "r²SCAN": 65}, "elastic_constants_in_HSE06_GPa": {"C11": 87, "C12": 50, "C44": 40}, "band_gap_eV": {"HSE06": 2.34, "DD-r²SCAN": 2.82, "r²SCAN": 1.88}, "gap_under_pressure_meV_per_GPa": {"HSE06": 72.1, "DD-r²SCAN": 69.9, "r²SCAN": 65.6, "G₀W₀": 77.5}, "dipole_to_add_per_unit_charge_for_the_conduction_band_in_HSE06_eV": [4.5, 4.5, 4.5, 0.0, 0.0, 0.0]}, "states": [{"charge": 0, "net_spin_μB": 1, "structure_in_HSE06": {"point_group_within_0.04_Å": "-42m", "in_words": "One Ag has 4 Se at 2.59 Å, and lies on a site of Zn, which in the perfect crystal has 4 neighbours at a mean 2.47 Å. The largest moments, in μB, are 0.17 on Ag, 0.12 on Se, 0.12 on Se and 0.12 on Se.", "nearest_atoms_Å": ["Ag 0.00 0.00 0.00", "Se 1.52 1.52 1.43", "Se 1.52 -1.52 -1.44", "Se -1.52 1.52 -1.44", "Se -1.52 -1.52 1.43"]}, "Bader_charges_and_volumes_in_HSE06": "Ag +0.34 e and 22.5 Å³; the perfect host's Se -0.86 e and 31.6 Å³; the perfect host's Zn +0.86 e and 14.7 Å³", "elastic_dipole_eV": {"HSE06": [3.7, 3.7, 0.2, 0.0, 0.0, 0.0], "DD-r²SCAN": [4.0, 4.0, 0.4, 0.0, 0.0, 0.0], "r²SCAN": [3.7, 3.7, 0.6, 0.0, 0.0, 0.0]}, "relaxation_volume_Å3": {"HSE06": 6.6, "DD-r²SCAN": 6.6, "r²SCAN": 6.6}, "slopes_of_the_formation_energy": {"meV_per_%_of_biaxial_strain": {"(0 0 1)": {"HSE06": -71, "DD-r²SCAN": -75, "r²SCAN": -68}, "(0 1 0), (1 0 0)": {"HSE06": 3, "DD-r²SCAN": 3, "r²SCAN": 1}}, "meV_per_%_of_strain_under_uniaxial_stress": {"[1 1 0], [1 -1 0]": {"HSE06": -36, "DD-r²SCAN": -38, "r²SCAN": -34}, "[1 0 -1], [0 1 1], [0 1 -1], [1 0 1]": {"HSE06": 2, "DD-r²SCAN": 2, "r²SCAN": 0}}}}, {"charge": -1, "net_spin_μB": 0, "structure_in_HSE06": {"point_group_within_0.04_Å": "-43m", "in_words": "One Ag has 4 Se at 2.61 Å, and lies on a site of Zn, which in the perfect crystal has 4 neighbours at a mean 2.47 Å.", "nearest_atoms_Å": ["Ag 0.00 0.00 0.00", "Se 1.50 -1.50 -1.50", "Se -1.50 1.50 -1.50", "Se -1.50 -1.50 1.50", "Se 1.50 1.50 1.50"]}, "Bader_charges_and_volumes_in_HSE06": "Ag +0.28 e and 22.9 Å³", "elastic_dipole_eV": {"HSE06": [2.8, 2.8, 2.8, 0.0, 0.0, 0.0], "DD-r²SCAN": [3.0, 3.0, 3.0, 0.0, 0.0, 0.0], "r²SCAN": [2.8, 2.8, 2.8, 0.0, 0.0, 0.0]}, "relaxation_volume_Å3": {"HSE06": 7.3, "DD-r²SCAN": 7.1, "r²SCAN": 6.9}, "relaxation_volume_with_the_Fermi_level_at_the_conduction_band_Å3": {"HSE06": -4.3, "DD-r²SCAN": -4.1, "r²SCAN": -3.6}, "slopes_of_the_formation_energy": {"meV_per_%_of_biaxial_strain": {"(0 0 1), (0 1 0), (1 0 0)": {"HSE06": -24, "DD-r²SCAN": -25, "r²SCAN": -23}}, "meV_per_%_of_strain_under_uniaxial_stress": {"[1 1 0], [1 -1 0], [1 0 -1], [0 1 1], [0 1 -1], [1 0 1]": {"HSE06": -12, "DD-r²SCAN": -12, "r²SCAN": -12}}}}], "levels": [{"transition": "(0/-1)", "above_the_valence_band_eV": {"HSE06": 0.38, "DD-r²SCAN": 0.53, "r²SCAN": 0.27}, "growth_of_its_distance_from_the_valence_band_meV_per_GPa": {"HSE06": 4, "DD-r²SCAN": 3, "r²SCAN": 2}, "growth_of_its_distance_from_the_conduction_band_meV_per_GPa": {"HSE06": 68, "DD-r²SCAN": 67, "r²SCAN": 64}}], "agreement_of_the_methods": "Each of the defect's volumes and slopes has 3 methods. Of the 9 that aren't close to zero, they agree on every sign, and their range is a median 6% of the largest size.", "series_in_HSE06": {"hydrostatic_pressure": {"volume_change_%": [-1.5, 0.0, 1.5], "pressure_GPa": [0.97, 0.0, -0.9], "band_gap_eV": [2.405, 2.338, 2.271], "charge_0": {"change_in_formation_energy_meV": [39, 0, -38], "mean_distance_from_Ag_to_its_4_nearest_Se_Å": [2.576, 2.589, 2.602]}, "charge_-1": {"change_in_formation_energy_meV": [43, 0, -43], "mean_distance_from_Ag_to_its_4_nearest_Se_Å": [2.591, 2.606, 2.621]}, "(0/-1)_above_the_valence_band_eV": [0.388, 0.383, 0.378]}, "biaxial_strain_on_(0 0 1)_unless_another_is_named": {"strain_%": [-2.0, -1.0, 0.0, 1.0, 2.0], "stress_GPa": [-1.68, -0.82, 0.0, 0.77, 1.49], "volume_change_per_unit_strain": 0.85, "band_gap_eV": [2.349, 2.346, 2.338, 2.247, 2.16], "rise_of_the_valence_top_beyond_its_mean_slope_meV": [60, 28, 0, 51, 98], "what_spin–orbit_coupling_would_add_to_that_rise_meV": [1, 0, 0, -23, -39], "charge_0": {"plane": ["(0 1 0)", "(0 1 0)", null, "(0 0 1)", "(0 0 1)"], "change_in_formation_energy_meV": [-17, -6, 0, -71, -141], "mean_distance_from_Ag_to_its_4_nearest_Se_Å": [2.573, 2.579, 2.589, 2.595, 2.601]}, "charge_-1": {"change_in_formation_energy_meV": [-18, -6, 0, -77, -151], "mean_distance_from_Ag_to_its_4_nearest_Se_Å": [2.591, 2.598, 2.606, 2.614, 2.623]}, "(0/-1)_above_the_valence_band_eV": [0.382, 0.383, 0.383, 0.378, 0.373]}, "uniaxial_stress_along_[1 1 0]_unless_another_is_named": {"strain_%": [-1.0, 0.0, 1.0], "stress_GPa": [-0.81, 0.0, 0.78], "volume_change_per_unit_strain": 0.43, "band_gap_eV": [2.31, 2.338, 2.292], "rise_of_the_valence_top_beyond_its_mean_slope_meV": [45, 0, 26], "what_spin–orbit_coupling_would_add_to_that_rise_meV": [-20, 0, -5], "charge_0": {"direction": ["[1 0 -1]", null, "[1 1 0]"], "change_in_formation_energy_meV": [-24, 0, -36], "mean_distance_from_Ag_to_its_4_nearest_Se_Å": [2.586, 2.589, 2.592]}, "charge_-1": {"change_in_formation_energy_meV": [-34, 0, -38], "mean_distance_from_Ag_to_its_4_nearest_Se_Å": [2.602, 2.606, 2.61]}, "(0/-1)_above_the_valence_band_eV": [0.374, 0.383, 0.381]}}, "run_times": ["HSE06 relaxation and search for lower states of the perfect supercell, in the DFT code (256 atoms): 89 s on one H100.", "HSE06 relaxation and search for lower states, in the DFT code, 2 runs (256 atoms): 104 to 311 s each on one H100.", "HSE06 relaxations and searches for lower states under strain of the perfect supercell, in the DFT code, 5 runs (256 atoms): 170 to 333 s each on one H100.", "HSE06 relaxations and searches for lower states under strain, in the DFT code, 2 runs (256 atoms): 760 to 838 s each on one H100.", "DD-r²SCAN relaxation and search for lower states of the perfect supercell, in the DFT code (256 atoms): 132 s on one H100.", "DD-r²SCAN relaxation and search for lower states, in the DFT code, 2 runs (256 atoms): 143 to 271 s each on one H100.", "r²SCAN relaxation and search for lower states of the perfect supercell, in the DFT code (256 atoms): 343 s on 32 vCPUs (Intel Xeon).", "r²SCAN relaxation and search for lower states, in the DFT code, 2 runs (256 atoms): 877 to 1,185 s each on 32 vCPUs (AMD EPYC 9755, Intel Xeon 6975P-C)."]}